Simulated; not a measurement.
{"formula": "Ca4BiO(PO4)3", "space_group": "P2_1/m", "property": "Bader charges", "method": {"name": "r²SCAN, with Bader's analysis of the density", "program": "our DFT code", "known_error": "In our tests on over 100 crystals, our DFT code's and VASP's mean charges of an element differed by 0.01 e in the median, and by about 0.3 e at most, in perchlorates, where our DFT code's match a calculation with all the electrons."}, "notes": ["Sites are numbered by element in the order of the structure's list, and are given only where an element's atoms differ by 0.05 e or more.", "A Bader charge is not an oxidation state: in a salt it's usually smaller, and in an alloy it also counts how the atoms share the space.", "Our own script averages the atoms' charges, and gives any maximum of the density on a bond between two like atoms of a non-metal or metalloid to those atoms.", "The values leave out spin–orbit coupling.", "The remaining notes are on the crystal's structure and ground state.", "With spin–orbit coupling a gap in r²SCAN is usually too narrow, so it needn't be nearer the real one than the gap without."], "caution": "The crystal's structure or ground state is in some doubt; see the notes after the results.", "values": {"mean_charges_e": {"Ca": 1.66, "Bi": 2.02, "P": 3.86, "O": -1.56}, "charges_of_unlike_sites_e": {"O1": -1.59, "O2": -1.57, "O3": -1.59, "O4": -1.58, "O5": -1.59, "O6": -1.59, "O7": -1.33, "O8": -1.55, "O9": -1.59, "O10": -1.56}, "mean_basin_volumes_Å3": {"Ca": 11.9, "Bi": 18.1, "P": 2.8, "O": 14.9}}, "structure": {"cell": {"a": 9.425, "b": 6.919, "c": 9.451, "beta": 119.77}, "sites": [["Ca", "2e", 0.0004, 0.25, 0.2648], ["Ca", "2e", 0.7553, 0.25, 0.503], ["Ca", "4f", 0.3374, 0.5022, 0.1692], ["Bi", "2e", 0.2165, 0.25, 0.7171], ["P", "2e", 0.0293, 0.25, 0.9032], ["P", "2e", 0.3732, 0.25, 0.4671], ["P", "2e", 0.5987, 0.25, 0.1303], ["O", "2e", 0.122, 0.25, 0.0903], ["O", "2e", 0.4102, 0.25, 0.0406], ["O", "2e", 0.4642, 0.25, 0.3691], ["O", "2e", 0.4966, 0.25, 0.6507], ["O", "2e", 0.6673, 0.25, 0.0132], ["O", "2e", 0.8442, 0.25, 0.8318], ["O", "2e", 0.9963, 0.25, 0.5033], ["O", "4f", 0.0856, 0.0719, 0.843], ["O", "4f", 0.2616, 0.0706, 0.4164], ["O", "4f", 0.3426, 0.5718, 0.7563]], "relaxed_in": "r²SCAN", "starting_structure": "a guess, made by putting other elements into another crystal's structure, and relaxing or resizing it with learned potentials"}, "ground_state": {"method": "r²SCAN", "program": "our DFT code", "energy_above_hull_meV_per_atom": 1, "magnetic_order": "none"}, "notes_on_the_results": {"notes": ["The remaining notes are on the crystal's structure and ground state.", "The ground state's band edges weren't searched for again with spin–orbit coupling, so its gap with that may be too wide.", "Without spin–orbit coupling, a wide gap in r²SCAN of an oxide of Bi is typically within about 10% of the measured edge of absorption."]}, "run_times": {"this_property": ["Our DFT code, r²SCAN single point with Bader charges (42 atoms, 80 k-points): 33 s on 16 vCPUs (AMD EPYC)."]}}